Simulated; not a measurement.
{"material": "Cmcm Y₃Ge₄(001) on R-3m KErTe₂(0001)", "family": "metals on semiconductors and insulators", "design": {"substrate": "KErTe2", "film": "Y3Ge4", "fit": 1}, "method": "One abrupt interface between two stoichiometric slabs in vacuum, at 0 K, with the film strained to the substrate. Indices are on the axes of each space group's standard setting. Each crystal was relaxed beforehand in r²SCAN+rVV10 in VASP. The learned potential PET-MAD ranked its faces and endings, and with D3 chose the arrangement, and but for magnetic metals and some other magnets set the film's thinning and inner displacements and each slab's far face, which DFT holds as they are. r²SCAN+rVV10 in our DFT code (PAW, 480 eV, dipole correction) relaxed up to 6 Å on each side of the interface, and the same atoms of each slab alone, for up to three pairs of endings. The values are those of the pair with the highest work of separation less the cost of its two cuts, which is the potential's less what the bare slabs gain in DFT. Band edges are those of the unstrained bulk crystals in HSE06, plus any spin–orbit shift from r²SCAN in VASP, lined up by the atoms' potentials in each slab's middle, and followed to the interface along any field there.", "check_against_measurements": {"summary": "The barriers were compared with published measurements on 249 pairs, whatever face was measured and with a pair's two barriers related by its measured gap, and were 0.45 eV off for electrons and 0.53 for holes (root mean square), with the largest misses on wide gaps. Their differences between two substrates under one metal beat predicting none, though for electrons only narrowly without the gaps of over 5 eV, but those between two metals on one substrate didn't: they were 0.44 eV off against 0.38, though 70% of those measured at 0.2 eV or more had the right sign. The works were compared with those of 62 pairs, mostly from liquid drops on ceramics or glass and then raised by 28% (the median by which the solid metals' calculated surface energies exceed their liquids' measured surface tensions), and were 0.76 J/m² too high on average, most of all on nitrides, SiC and diamond, and their differences were worse than predicting none (1.04 against 0.54 J/m²). The dipole is unchecked. Where two metals' barriers were calculated to differ by 0.65 eV or more, the measured difference was typically a third of that, so a ranking of metals is the calculation's, and may not hold in real contacts. The 25 electron barriers that were calculated at 0.6 eV or less, with 1.5 eV or more for holes, were 0.5 eV too low on average. About a fifth of the library was added after this comparison: most of its magnets, ordered alloys and semimetals, every crystal of over 24 atoms, and those with Pr, Nd or a noble gas. Eleven electron barriers with those metals, seven of them Cr's, were then 0.77 eV off, or 0.43 without Cr on BN, which was 2.2 eV too low. Three more were stopped unfinished.", "properties": {"electron barrier": {"bar": "missed, with an error in a change of substrate of 0.63 eV, against a bar of 0.40 and 1.31 for predicting no change", "least_change_taken_as_resolved": "0.65 eV"}, "hole barrier": {"bar": "missed, with an error in a change of substrate of 0.80 eV, against a bar of 0.40 and 1.71 for predicting no change", "least_change_taken_as_resolved": "0.8 eV"}}, "failed": {"a barrier's change between two metals on one substrate": "an error of 0.44 eV, against a bar of 0.40 and 0.38 for predicting no change", "work of separation": "an error in a change of 1.04 J/m², against a bar of 0.45 and 0.54 for predicting no change"}}, "known_limit": "Against measurements of liquid metals on crystals with a gap, this method's works of separation did worse than predicting no change. They are those of ideal, clean faces, and can be many times the measured ones, above all on diamond, SiC and nitrides. Where our DFT code holds a lanthanide's 4f shell in the core, it uses pslibrary's PAW files with an added f projector. That projector was set by agreement with VASP, so a repeat in VASP isn't wholly independent.", "warnings": ["The 4f electrons of Er are held in the core, as for a trivalent atom, by pslibrary's PAW files with an added f projector that was set by agreement with VASP.", "Nothing tests how far the two crystals would react in time, or whether this interface could be grown. Other faces, endings or oxygen contents can give very different values."], "caution": "Some of these results are doubtful; see the notes after them.", "substrate": {"formula": "KErTe2", "space_group": "R-3m", "lattice_lengths_A": [4.428, 4.428, 24.321], "face": "(0001)", "cells_in_the_ending": 2, "outer_planes_before_relaxing": "K, Te₂ at 2.4 Å", "on_the_relaxed_bare_face": "each element's outermost atom lies at a depth of 0.0 Å for K, 2.0 Å for Te and 3.7 Å for Er", "hse06_gap_eV": 1.65, "r2scan_rvv10_gap_without_spin_orbit_coupling_eV": 1.6, "spin_orbit_coupling_included": true, "bare_ionisation_energy_eV": 1.75, "bare_electron_affinity_eV": 0.1}, "film": {"formula": "Y3Ge4", "space_group": "Cmcm", "lattice_lengths_A": [4.066, 10.633, 14.208], "face": "(001)", "cells_in_the_ending": 1, "outer_planes_before_relaxing": "Ge, YGe at 1.5 Å", "on_the_relaxed_bare_face": "each element's outermost atom lies at a depth of 0.0 Å for Ge and 1.0 Å for Y", "note": "The lattice lengths are the unstrained crystal's, and the bare levels the strained film's.", "bare_work_function_eV": 4.44}, "fit": "6 cells of Y₃Ge₄(001) on 8 of KErTe₂(0001), with [5-10] along [1-540], in 135.9 Å² and 180 atoms; the film is strained by +3.8% and +0.9% in the plane and −1.5% along its normal", "values": {"electron_barrier_eV": 1.84, "hole_barrier_eV": -0.19, "work_of_separation_J_per_m2": 0.32, "shortest_distance_across_A": 3.35, "interface_dipole_eV": 2.5}, "standard_errors": {"electron_barrier_eV": 0.2, "hole_barrier_eV": 0.2, "interface_dipole_eV": 0.2}, "definitions": {"electron_barrier_eV": "The substrate's conduction edge less the Fermi level.", "hole_barrier_eV": "The Fermi level less the substrate's valence edge.", "work_of_separation_J_per_m2": "The energy to part the interface into two relaxed slabs, with the film still strained.", "shortest_distance_across_A": "The shortest distance between an atom of the substrate and one of the film.", "interface_dipole_eV": "How far joining raises the film's levels against the substrate's, from where a common vacuum level puts them.", "standard_errors": "Rough allowances for tied endings, a field in a slab, charge in r²SCAN's bands or a semimetal's gap on the k-mesh. They aren't statistical, and leave out the method's own error."}, "search": ["the learned potential PET-MAD, with D3's dispersion, relaxed 48 placings of 3 pairs of endings, and has a work of separation of 0.41 J/m² for this one", "KErTe₂(0001) is made neutral by a partly filled outer plane, and ends, before relaxing and in 2 cells of its face, in K, Te₂ at 2.4 Å", "Y₃Ge₄ ends, before relaxing and in one cell of its face, in Ge, YGe at 1.5 Å", "the potential has no spin, and was given Y in place of Er"], "other_endings": ["in the same DFT with Y₃Ge₄ ending in YGe, YGe at 2.2 Å, which ranks 0.06 J/m² behind: electron barrier 1.27 eV, hole barrier 0.38 eV, dipole +1.70 eV and work of separation 0.29 J/m², with a bare work function of 3.07 eV for Y₃Ge₄ and Ge–K nearest across (its joined cell's furthest atom, of K, moved 0.70 Å)", "in the same DFT with Y₃Ge₄ ending in YGe, Ge at 1.5 Å, YGe at 3.0 Å, which ranks 0.15 J/m² behind: electron barrier 1.83 eV, hole barrier −0.18 eV, dipole +2.18 eV and work of separation 0.29 J/m², with a bare work function of 4.11 eV for Y₃Ge₄ and Ge–K nearest across (its joined cell's furthest atom, of Ge, moved 1.08 Å; less sure, for charge in r²SCAN's own bands and a negative barrier)"], "bonding": "shortest distance across 3.35 Å (Ge–K, the film's atom first); contacts within 1.17 times their covalent radii and 0.7 Å of both atoms' shortest: Ge–K 4.4 per nm² at 3.35–3.72 Å, Y–K 2.2 per nm² at 4.09–4.58 Å", "structure": {"cell_A": [[-11.071, 3.835, 0.0], [-2.214, -11.506, 0.0], [0.0, 0.0, 51.84]], "symbols": "K Te Te Er Er Te Te K K Te Te Er Er Te Te K K Te Te Er Er Te Te K K Te Te Er Er Te Te K K Te Te Er Er Te Te K K Te Te Er Er Te Te K K Te Te Er Er Te Te K K Te Te Er Er Te Te K K Te Te Er Er Te Te K K Te Te Er Er Te Te K K Te Te Er Er Te Te K K Te Te Er Er Te Te K Y Ge Y Ge Ge Y Ge Y Ge Y Ge Ge Y Ge Y Ge Y Ge Ge Y Ge Y Ge Y Ge Ge Y Ge Y Ge Y Ge Ge Y Ge Y Ge Y Ge Ge Y Ge Y Ge Y Ge Ge Y Ge Y Ge Y Ge Ge Y Ge Y Ge Y Ge Ge Y Ge Y Ge Y Ge Ge Y Ge Y Ge Y Ge Ge Y Ge Y Ge Y Ge Ge Y Ge", "substrate_atoms": 96, "positions_from_the_learned_potential_A": [[-8.87, -7.68, 6.52], [-8.89, 2.54, 8.52], [-6.61, -8.93, 8.53], [-6.63, -6.39, 10.27], [-6.66, 1.27, 10.25], [-8.86, -7.67, 11.99], [-8.86, 0.0, 11.99], [-6.64, -8.95, 14.34], [-8.86, 2.56, 14.34], [-6.64, 1.28, 16.7], [-6.64, -6.39, 16.7], [-4.43, -7.67, 18.4], [-8.86, -7.67, 18.4], [-6.64, -8.95, 20.1], [-8.86, 2.56, 20.1], [-6.64, -6.39, 22.45], [-6.64, 1.28, 22.45], [-8.86, -7.67, 24.81], [-4.43, -7.67, 24.81], [-8.89, 2.55, 26.54], [-6.63, -8.94, 26.56], [-6.61, -6.38, 28.28], [-6.69, 1.28, 28.21], [-8.88, -7.7, 30.36], [-4.44, -0.01, 6.52], [-6.68, -1.3, 8.52], [-2.18, -1.26, 8.53], [-4.42, -10.22, 10.27], [-4.45, -2.57, 10.25], [-4.43, 0.0, 11.99], [-6.64, -3.84, 11.99], [-2.21, -1.28, 14.34], [-6.64, -1.28, 14.34], [-4.43, -2.56, 16.7], [-4.43, -10.23, 16.7], [-0.0, -0.0, 18.4], [-4.43, -0.0, 18.4], [-2.21, -1.28, 20.1], [-6.64, -1.28, 20.1], [-4.43, -10.23, 22.45], [-4.43, -2.56, 22.45], [-4.43, -0.0, 24.81], [-0.0, -0.0, 24.81], [-6.66, -1.3, 26.56], [-2.2, -1.27, 26.58], [-4.42, -10.21, 28.27], [-4.45, -2.57, 28.27], [-4.56, 0.04, 30.37], [-11.08, -3.85, 6.52], [-2.25, -8.97, 8.52], [-8.82, -5.1, 8.53], [-8.84, -2.55, 10.27], [-11.09, -6.4, 10.25], [-11.07, -3.84, 11.99], [-13.29, -7.67, 11.99], [-8.86, -5.11, 14.34], [-2.21, -8.95, 14.34], [-11.07, -6.39, 16.7], [-8.86, -2.56, 16.7], [-6.64, -3.84, 18.4], [-11.07, -3.84, 18.4], [-8.86, -5.11, 20.1], [-2.21, -8.95, 20.1], [-8.86, -2.56, 22.45], [-11.07, -6.39, 22.45], [-11.07, -3.84, 24.81], [-6.64, -3.84, 24.81], [-2.23, -8.95, 26.57], [-8.84, -5.11, 26.57], [-8.84, -2.54, 28.28], [-11.1, -6.4, 28.25], [-10.97, -3.91, 30.52], [-2.23, -3.85, 6.52], [-4.46, -5.13, 8.52], [-11.04, -1.26, 8.53], [-11.06, 1.28, 10.27], [-2.23, -6.4, 10.25], [-2.21, -3.84, 11.99], [-4.43, -7.67, 11.99], [-11.07, -1.28, 14.34], [-4.43, -5.11, 14.34], [-2.21, -6.39, 16.7], [-11.07, 1.28, 16.7], [-8.86, -0.0, 18.4], [-2.21, -3.84, 18.4], [-11.07, -1.28, 20.1], [-4.43, -5.11, 20.1], [-11.07, 1.28, 22.45], [-2.21, -6.39, 22.45], [-2.21, -3.84, 24.81], [-8.86, -0.0, 24.81], [-4.43, -5.13, 26.58], [-11.06, -1.28, 26.58], [-11.05, 1.3, 28.26], [-2.21, -6.41, 28.3], [-2.2, -3.83, 30.46], [-3.4, -9.15, 45.3], [-1.73, -6.73, 45.32], [-3.9, -6.19, 43.29], [-12.53, -4.49, 43.29], [-1.75, -6.62, 41.27], [-3.39, -9.23, 41.15], [-2.9, 0.16, 39.77], [-1.67, -7.1, 38.39], [-3.31, -9.7, 38.25], [-12.24, -6.39, 36.34], [-3.62, -8.05, 36.27], [-3.35, -9.6, 34.13], [-1.73, -7.06, 34.2], [-2.94, 0.37, 33.29], [-2.3, -3.4, 45.3], [-0.62, -0.98, 45.32], [-2.79, -0.44, 43.29], [-11.42, 1.27, 43.29], [-0.64, -0.87, 41.27], [-2.28, -3.48, 41.15], [-4.01, -5.59, 39.77], [-0.57, -1.35, 38.39], [-2.21, -3.94, 38.25], [-11.1, -0.61, 36.31], [-2.48, -2.29, 36.27], [-2.17, -3.88, 34.16], [-0.55, -1.28, 34.17], [-4.1, -5.19, 33.11], [-10.42, -4.68, 45.3], [-8.74, -2.25, 45.32], [-10.91, -1.72, 43.29], [-8.47, -3.85, 43.29], [-8.76, -2.15, 41.27], [-10.4, -4.76, 41.15], [-12.13, -6.87, 39.77], [-8.69, -2.63, 38.39], [-10.33, -5.22, 38.25], [-8.16, -5.75, 36.34], [-10.63, -3.55, 36.27], [-10.36, -5.23, 34.34], [-8.68, -2.62, 34.17], [-12.18, -6.42, 33.06], [-9.31, 1.07, 45.3], [-9.84, -8.01, 45.32], [-12.02, -7.47, 43.29], [-7.36, 1.91, 43.29], [-9.87, -7.9, 41.27], [-9.29, 1.0, 41.15], [-11.02, -1.12, 39.77], [-9.79, -8.38, 38.39], [-9.22, 0.53, 38.25], [-7.06, 0.04, 36.31], [-9.51, 2.17, 36.26], [-9.22, 0.63, 34.02], [-9.84, -8.29, 34.23], [-11.06, -0.94, 33.15], [-6.36, -4.04, 45.3], [-4.68, -1.62, 45.32], [-6.85, -1.08, 43.29], [-4.41, -3.21, 43.29], [-4.7, -1.51, 41.27], [-6.34, -4.12, 41.15], [-8.07, -6.23, 39.77], [-4.63, -1.99, 38.39], [-6.27, -4.58, 38.25], [-4.08, -5.11, 36.34], [-6.56, -2.91, 36.28], [-6.25, -4.6, 34.31], [-4.62, -1.99, 34.21], [-8.21, -5.6, 33.04], [-5.25, 1.71, 45.3], [-5.78, -7.37, 45.32], [-7.96, -6.83, 43.29], [-5.52, -8.96, 43.29], [-5.81, -7.26, 41.27], [-5.23, 1.63, 41.15], [-6.96, -0.48, 39.77], [-5.73, -7.74, 38.39], [-5.16, 1.17, 38.25], [-2.99, 0.66, 36.34], [-7.66, -8.69, 36.24], [-5.19, 1.33, 34.03], [-5.74, -7.66, 34.18], [-6.96, -0.29, 33.21]], "relaxed_positions_A": [[-8.87, -7.68, 6.52], [-8.89, 2.54, 8.52], [-6.61, -8.93, 8.53], [-6.63, -6.39, 10.27], [-6.66, 1.27, 10.25], [-8.86, -7.67, 11.99], [-8.86, 0.0, 11.99], [-6.64, -8.95, 14.34], [-8.86, 2.56, 14.34], [-6.64, 1.28, 16.7], [-6.64, -6.39, 16.7], [-4.43, -7.67, 18.4], [-8.86, -7.67, 18.4], [-6.64, -8.95, 20.1], [-8.86, 2.56, 20.1], [-6.64, -6.39, 22.45], [-6.64, 1.28, 22.45], [-8.86, -7.67, 24.81], [-4.43, -7.67, 24.81], [-8.89, 2.55, 26.5], [-6.63, -8.94, 26.53], [-6.62, -6.38, 28.21], [-6.69, 1.27, 28.15], [-8.88, -7.7, 30.3], [-4.44, -0.01, 6.52], [-6.68, -1.3, 8.52], [-2.18, -1.26, 8.53], [-4.42, -10.22, 10.27], [-4.45, -2.57, 10.25], [-4.43, 0.0, 11.99], [-6.64, -3.84, 11.99], [-2.21, -1.28, 14.34], [-6.64, -1.28, 14.34], [-4.43, -2.56, 16.7], [-4.43, -10.23, 16.7], [0.0, 0.0, 18.4], [-4.43, 0.0, 18.4], [-2.21, -1.28, 20.1], [-6.64, -1.28, 20.1], [-4.43, -10.23, 22.45], [-4.43, -2.56, 22.45], [-4.43, 0.0, 24.81], [0.0, 0.0, 24.81], [-6.66, -1.3, 26.52], [-2.2, -1.27, 26.55], [-4.41, -10.21, 28.22], [-4.45, -2.58, 28.21], [-4.54, 0.05, 30.31], [-11.08, -3.85, 6.52], [-2.25, -8.97, 8.52], [-8.82, -5.1, 8.53], [-8.84, -2.55, 10.27], [-11.09, -6.4, 10.25], [-11.07, -3.84, 11.99], [-13.29, -7.67, 11.99], [-8.86, -5.11, 14.34], [-2.21, -8.95, 14.34], [-11.07, -6.39, 16.7], [-8.86, -2.56, 16.7], [-6.64, -3.84, 18.4], [-11.07, -3.84, 18.4], [-8.86, -5.11, 20.1], [-2.21, -8.95, 20.1], [-8.86, -2.56, 22.45], [-11.07, -6.39, 22.45], [-11.07, -3.84, 24.81], [-6.64, -3.84, 24.81], [-2.23, -8.95, 26.53], [-8.84, -5.11, 26.54], [-8.84, -2.55, 28.23], [-11.1, -6.4, 28.18], [-11.0, -3.94, 30.47], [-2.23, -3.85, 6.52], [-4.46, -5.13, 8.52], [-11.04, -1.26, 8.53], [-11.06, 1.28, 10.27], [-2.23, -6.4, 10.25], [-2.21, -3.84, 11.99], [-4.43, -7.67, 11.99], [-11.07, -1.28, 14.34], [-4.43, -5.11, 14.34], [-2.21, -6.39, 16.7], [-11.07, 1.28, 16.7], [-8.86, 0.0, 18.4], [-2.21, -3.84, 18.4], [-11.07, -1.28, 20.1], [-4.43, -5.11, 20.1], [-11.07, 1.28, 22.45], [-2.21, -6.39, 22.45], [-2.21, -3.84, 24.81], [-8.86, 0.0, 24.81], [-4.43, -5.13, 26.54], [-11.06, -1.27, 26.55], [-11.05, 1.3, 28.22], [-2.22, -6.42, 28.23], [-2.2, -3.84, 30.43], [-3.41, -9.1, 45.28], [-1.73, -6.68, 45.3], [-3.9, -6.15, 43.27], [-12.53, -4.44, 43.28], [-1.76, -6.57, 41.25], [-3.39, -9.18, 41.14], [-2.91, 0.21, 39.75], [-1.68, -7.05, 38.38], [-3.32, -9.65, 38.23], [-12.23, -6.35, 36.31], [-3.61, -8.02, 36.25], [-3.31, -9.59, 34.06], [-1.71, -7.01, 34.22], [-2.92, 0.38, 33.22], [-2.3, -3.35, 45.28], [-0.62, -0.93, 45.3], [-2.8, -0.39, 43.27], [-11.42, 1.32, 43.28], [-0.65, -0.82, 41.25], [-2.29, -3.43, 41.14], [-4.01, -5.54, 39.75], [-0.57, -1.3, 38.38], [-2.21, -3.89, 38.23], [-11.1, -0.58, 36.3], [-2.49, -2.27, 36.25], [-2.19, -3.87, 34.12], [-0.55, -1.27, 34.18], [-4.05, -5.29, 33.11], [-10.42, -4.63, 45.28], [-8.74, -2.21, 45.3], [-10.92, -1.67, 43.27], [-8.47, -3.8, 43.28], [-8.77, -2.1, 41.25], [-10.4, -4.71, 41.14], [-12.13, -6.82, 39.75], [-8.69, -2.58, 38.38], [-10.33, -5.17, 38.23], [-8.15, -5.71, 36.31], [-10.61, -3.54, 36.25], [-10.34, -5.13, 34.13], [-8.69, -2.55, 34.17], [-12.15, -6.58, 33.08], [-9.31, 1.12, 45.28], [-9.85, -7.96, 45.3], [-12.02, -7.42, 43.27], [-7.36, 1.96, 43.28], [-9.87, -7.85, 41.25], [-9.3, 1.04, 41.14], [-11.03, -1.07, 39.75], [-9.8, -8.33, 38.38], [-9.22, 0.58, 38.23], [-7.06, 0.06, 36.3], [-9.52, 2.2, 36.25], [-9.21, 0.61, 34.02], [-9.83, -8.29, 34.24], [-11.05, -0.9, 33.12], [-6.36, -3.99, 45.28], [-4.68, -1.57, 45.3], [-6.86, -1.03, 43.27], [-4.41, -3.16, 43.28], [-4.71, -1.46, 41.25], [-6.35, -4.07, 41.14], [-8.07, -6.18, 39.75], [-4.63, -1.94, 38.38], [-6.27, -4.53, 38.23], [-4.1, -5.07, 36.32], [-6.56, -2.9, 36.25], [-6.26, -4.5, 34.14], [-4.63, -1.92, 34.2], [-8.13, -5.9, 33.14], [-5.25, 1.76, 45.28], [-5.79, -7.32, 45.3], [-7.96, -6.79, 43.27], [-5.52, -8.91, 43.28], [-5.81, -7.21, 41.25], [-5.24, 1.68, 41.14], [-6.97, -0.43, 39.75], [-5.74, -7.69, 38.38], [-5.16, 1.22, 38.23], [-2.99, 0.69, 36.32], [-7.66, -8.66, 36.24], [-5.17, 1.29, 34.03], [-5.74, -7.66, 34.18], [-6.97, -0.24, 33.11]], "largest_force_eV_per_A": 0.021}, "notes_on_the_results": {"warnings": ["KErTe₂'s bare levels, and so the dipole, are those of its partly filled plane, and may be far from a real surface's. So may the line-up, where the crystals hardly bond.", "The Fermi level has reached r²SCAN's own valence band, whose carriers hold it back, so the barriers are less sure. The edges are read just behind the relaxed atoms.", "A negative barrier's size isn't reliable, since the edges were corrected after the charge had settled, and the k-mesh misses the band's extremum. It means that there is little or no barrier, and that the other is about the gap."]}, "run_times": ["structure search with the learned potential PET-MAD and D3 (180 atoms): 279 s on 16 vCPUs (AMD EPYC).", "r²SCAN+rVV10 potentials and edges of a bulk crystal in our DFT code (4 atoms): 7 s on 16 vCPUs (AMD EPYC).", "HSE06 band edges of a bulk crystal in our DFT code (4 atoms): 27 s on 16 vCPUs (AMD EPYC).", "r²SCAN+rVV10 relaxation of a slab in our DFT code, 7 runs (84 to 180 atoms): 66 to 1,417 s each on 16 vCPUs (Intel Xeon).", "r²SCAN+rVV10 single point of a slab in our DFT code, 3 runs (180 atoms): 413 to 560 s each on 60 vCPUs (Intel Xeon).", "r²SCAN+rVV10 single point of a slab in our DFT code, 4 runs (84 to 96 atoms): 53 to 243 s each on 16 vCPUs (AMD EPYC, Intel Xeon)."]}